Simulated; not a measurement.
{"formula": "La2Pd6Sb3", "space_group": "P-62m", "property": "plasma frequency and Fermi velocity", "method": {"name": "r²SCAN", "program": "The DFT code and BoltzTraP2 26.3.1", "known_error": "In our tests on 28 metals, its plasma frequencies missed the measured ones by 13% in the median and were mostly too high, most of all in the magnets Fe and FeSn, at 1.7 and 2.6 times the measured."}, "notes": ["BoltzTraP2 interpolated the bands from 96 irreducible k-points. The sums over the Fermi surface are at 300 K, without spin–orbit coupling. The plasma frequency is Drude's, unscreened. All electrons are taken to have one mean free path λ, which isn't calculated. Correlations that make electrons heavier are left out."], "structure": {"cell": {"a": 7.793, "c": 4.557}, "sites": [["La", "2c", "1/3", "2/3", 0], ["Pd", "3f", 0.2018, 0, 0], ["Pd", "3g", 0.7019, 0, 0.5], ["Sb", "3g", 0.3671, 0, 0.5]], "relaxed_in": "r²SCAN", "starting_structure": "a guess, made by putting other elements into a known structure and scaling its cell"}, "values": {"plasma_frequency_eV": 2.46, "rms_fermi_velocity_1e5_m_per_s": 3.76, "resistivity_times_mean_free_path_1e-16_ohm_m2": 32.6, "lowest_plasma_frequency_eV": 2.43, "highest_plasma_frequency_eV": 2.53, "resistivity_times_mean_free_path_along_best_axis_1e-16_ohm_m2": 27.3, "resistivity_times_mean_free_path_along_worst_axis_1e-16_ohm_m2": 36.0}, "ground_state": {"method": "r²SCAN", "program": "dft", "energy_above_hull_meV_per_atom": 76, "magnetic_order": "none"}, "notes_on_the_results": {"notes": ["The plasma frequency is 2.43 eV in the ab plane and 2.53 along c, with a root mean square of 2.46. On their own k-mesh, these sums have 0.36 states per eV and atom at the Fermi level.", "The resistivity times λ is 36.0 × 10⁻¹⁶ Ω m² in the ab plane and 27.3 along c, with a harmonic mean of 32.6."]}, "run_times": {"this_property": ["r²SCAN single point with band energies (11 atoms, 225 k-points, bands at 42 k-points): 43 s on 4 vCPUs (Intel Xeon).", "r²SCAN single point with band energies, 2 runs (11 atoms, 225 k-points): 10 s (bands at 96 k-points) and 20 s (bands at 320 k-points) on 16 vCPUs (AMD EPYC).", "BoltzTraP2, band interpolation and Boltzmann transport, 2 runs (11 atoms, 6 bands): 2 s (96 irreducible k-points) and 5 s (42 irreducible k-points) on 4 vCPUs (AMD EPYC).", "Together these used 11 vCPU-minutes."]}}